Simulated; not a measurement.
{"title": "Ordered monolayers of R–PO(OH)₂ (R = pentafluorophenyl) on bare α-Al₂O₃(0001)", "method": "Plane-wave PAW DFT in VASP 6.6.1, at 0 K with no vibrations. rev-vdW-DF2 relaxed the structures, and r²SCAN+rVV10, optB88-vdW and BEEF-vdW are single points on those. The three vdW-DFs use VASP's recommended PAW datasets at 500 eV, and r²SCAN+rVV10 harder ones at 600 eV. The single points have real-space projectors, a dipole correction and on a metal a finer mesh of k-points than the relaxations. Smearing is Gaussian, of 0.15 eV on a metal and otherwise 0.03, and energies are extrapolated to none. At each density, rigid molecules with extended chains were packed from random starts, the learned potential PET-MAD-S with D3 relaxed and varied the best of those, and DFT relaxed the lowest few. The free molecule is the lowest of up to four conformers, with its chain extended. A second search on the potential began from the lowest arrangements of the heads and their protons that it had found with ethyl tails.", "known_errors": "This kind of calculation missed our marks against measured monolayers, each of which was compared at its measured density, or else at the one with the lowest energy per molecule. For 33 layers the change of work function was off by 0.5 to 0.6 eV (69 to 87%, by the functional), mostly too negative, which is about as poor as guessing one value. Only 8 of those were measured from a clean face, and there rev-vdW-DF2 was off by 0.4 eV (56%). The tilts of 22 were off by 23° (109%), mostly too large. The thicknesses of 13 were off by 18%, and the densities of 18 by 19%, both mostly too small. The energies are unchecked. A second, harder search of 55 random layers found a packing over 0.1 eV lower for 3 of them, by up to 0.3 eV (16%). It moved their changes of work function, which depend strongly on the packing, by about 0.14 eV (12%) on average, and by up to 1.6 eV. Finer k-points moved 16 layers' energies by at most 0.02 eV (0.3% on average). The layer is a perfect crystal with at most three molecules in its cell, on a flat face. So small a cell can space the heads unevenly, which overstates a layer's crowding. A real layer has disordered chains, domains and pinholes, and may rebuild the face, as thiolates do on Cu, Ag and Au by binding adatoms. The search started from the stated form of the head, with acidic protons free to move, so another form may be lower. No barrier to forming the layer, or to its falling apart, was calculated. The energies leave out the entropy that a gas loses on binding, and any solvent, so they don't by themselves say which density forms. ", "face": {"name": "bare α-Al₂O₃(0001)", "made": "The slab was cut from the bulk crystal, with 4 Al–O₃–Al layers, of which the lowest is held. Its back is bare and relaxed. It keeps the lattice constants of r²SCAN+rVV10, and was relaxed again in each layer's own cell."}, "molecule": {"formula": "C₆H₂F₅O₃P", "smiles": "OP(=O)(O)c1c(F)c(F)c(F)c(F)c1F", "R": "pentafluorophenyl"}, "equation": "R–PO(OH)₂ → RPO₃H* + H*", "notation": "* marks what is on the face, and a negative energy is downhill from the clean face and the gas. The H* is on one of the face's anions. A tilt is from the face's normal, and the thickness runs from the clean face's highest atom to each molecule's highest, both other than H, and is averaged over the cell's molecules. The change of work function is that of the vacuum level over the face, against that under the slab. It leaves out band bending.", "layers": [{"molecules_per_nm²": 3.41, "area_per_molecule_Å²": 29.3, "molecules_in_the_cell": 2, "k_points": "2×4", "energy_of_the_equation_per_molecule_eV": {"rev-vdW-DF2": -4.04, "r²SCAN+rVV10": -4.31, "optB88-vdW": -4.38, "BEEF-vdW": -3.75}, "energy_per_area_in_rev-vdW-DF2_eV_per_nm²": -13.8, "change_of_work_function_eV": {"rev-vdW-DF2": 1.3, "r²SCAN+rVV10": 1.37, "optB88-vdW": 1.32, "BEEF-vdW": 1.43}, "tilt_of_each_tail_degrees": [31, 9], "thickness_Å": 8.5, "each_molecule's_bonds_to_the_face_Å": ["O–Al 1.76", "O–Al 1.79, O–Al 1.81, O–Al 1.85"], "packings_relaxed_with_the_potential": 480, "DFT's_other_packings_above_it_eV_per_molecule": [0.07, 0.13, 0.32], "notes_on_the_results": {"doubts": ["Protons moved as it relaxed. In each cell the molecules have given 3 to the face, where by the equation they give 2. The values are of the relaxed structure.", "One of the face's Al has moved by 1.9 Å under the layer, and the values include that change of the face."]}}, {"molecules_per_nm²": 2.56, "area_per_molecule_Å²": 39.1, "molecules_in_the_cell": 1, "k_points": "2×4", "energy_of_the_equation_per_molecule_eV": {"rev-vdW-DF2": -4.67, "r²SCAN+rVV10": -5.0, "optB88-vdW": -4.96, "BEEF-vdW": -4.34}, "energy_per_area_in_rev-vdW-DF2_eV_per_nm²": -11.9, "change_of_work_function_eV": {"rev-vdW-DF2": 1.16, "r²SCAN+rVV10": 1.22, "optB88-vdW": 1.17, "BEEF-vdW": 1.27}, "tilt_of_each_tail_degrees": [9], "thickness_Å": 8.7, "each_molecule's_bonds_to_the_face_Å": ["O–Al 1.79, O–Al 1.81, O–Al 1.86"], "packings_relaxed_with_the_potential": 235, "DFT's_other_packings_above_it_eV_per_molecule": [0.31], "notes_on_the_results": {"doubts": ["Protons moved as it relaxed. In each cell the molecules have given 2 to the face, where by the equation they give 1. The values are of the relaxed structure.", "One of the face's Al has moved by 2.0 Å under the layer, and the values include that change of the face."]}}, {"molecules_per_nm²": 2.04, "area_per_molecule_Å²": 48.9, "molecules_in_the_cell": 2, "k_points": "2×2", "energy_of_the_equation_per_molecule_eV": {"rev-vdW-DF2": -4.46, "r²SCAN+rVV10": -4.66, "optB88-vdW": -4.76, "BEEF-vdW": -4.23}, "energy_per_area_in_rev-vdW-DF2_eV_per_nm²": -9.1, "change_of_work_function_eV": {"rev-vdW-DF2": 1.07, "r²SCAN+rVV10": 1.12, "optB88-vdW": 1.09, "BEEF-vdW": 1.17}, "tilt_of_each_tail_degrees": [8, 6], "thickness_Å": 8.5, "each_molecule's_bonds_to_the_face_Å": ["O–Al 1.80, O–Al 1.84, O–Al 1.96", "O–Al 1.80, O–Al 1.81, O–Al 1.86"], "packings_relaxed_with_the_potential": 455, "DFT's_other_packings_above_it_eV_per_molecule": [0.04], "notes_on_the_results": {"doubts": ["Protons moved as it relaxed. In each cell the molecules have given 4 to the face, where by the equation they give 2. The values are of the relaxed structure.", "One of the face's Al has moved by 0.8 Å under the layer, and the values include that change of the face."]}}], "between_the_densities": {"molecules_per_nm²_with_the_lowest_energy_per_molecule": {"rev-vdW-DF2": 2.56, "r²SCAN+rVV10": 2.56, "optB88-vdW": 2.56, "BEEF-vdW": 2.56}, "one_density_is_within_0.05_eV_of_the_lowest_in_every_method": true, "energy_of_each_added_molecule_eV": {"from 2.04 to 2.56 per nm²": {"rev-vdW-DF2": -5.5, "r²SCAN+rVV10": -6.4, "optB88-vdW": -5.8, "BEEF-vdW": -4.8}, "from 2.56 to 3.41 per nm²": {"rev-vdW-DF2": -2.1, "r²SCAN+rVV10": -2.2, "optB88-vdW": -2.6, "BEEF-vdW": -2.0}}, "note": "An added molecule's energy is a small difference between two layers, which magnifies their errors several times."}, "structure_of_one_layer": {"molecules_per_nm²": 3.41, "cell_Å": [[1.797, 12.447, 0.0], [-4.491, 1.556, 0.0], [0.0, 0.0, 36.0]], "atoms_Å": ["Al -4.49 1.56 1.00 held", "O 1.12 8.37 1.14 held", "O -0.62 3.01 1.14 held", "O -3.19 2.62 1.14 held", "Al -3.59 4.15 2.00 held", "Al -1.79 2.08 2.30", "O -3.87 5.60 3.31", "O -0.22 1.63 3.30", "O -2.19 3.67 3.31", "Al -4.50 1.57 4.18", "Al -3.58 4.17 4.65", "O -0.61 3.21 5.51", "O -3.38 2.52 5.51", "O -3.17 9.80 5.45", "Al -1.80 2.09 6.44", "Al 0.08 -0.03 6.77", "O -2.04 3.56 7.66", "O -0.21 8.94 7.61", "O -2.23 10.93 7.62", "Al -3.56 4.13 8.32", "Al -0.90 4.67 1.00 held", "O -1.57 0.59 1.14 held", "O -1.52 7.68 1.14 held", "O 0.40 5.74 1.14 held", "Al 0.00 7.26 2.00 held", "Al -2.69 6.74 2.30", "O -0.28 8.71 3.29", "O -1.11 6.28 3.30", "O -3.09 8.32 3.29", "Al -0.90 4.67 4.20", "Al -0.00 7.25 4.63", "O -1.51 7.87 5.50", "O 0.20 5.63 5.54", "O 0.43 12.92 5.52", "Al -2.72 6.77 6.47", "Al -0.86 4.62 6.82", "O -2.89 8.24 7.62", "O -2.91 1.08 7.66", "O -0.41 1.51 7.74", "Al 0.17 7.39 8.29", "Al -1.80 9.34 1.00 held", "O -2.47 5.26 1.14 held", "O -2.42 12.34 1.14 held", "O -0.50 10.40 1.14 held", "Al -0.90 11.93 2.00 held", "Al 0.90 9.85 2.30", "O -1.18 13.38 3.31", "O -2.01 10.96 3.30", "O 0.50 11.45 3.29", "Al -1.80 9.33 4.18", "Al -0.89 11.94 4.64", "O -2.44 12.56 5.51", "O -0.67 10.31 5.49", "O -2.26 5.17 5.53", "Al 0.89 9.79 6.36", "Al -1.75 9.34 6.79", "O 0.61 11.48 7.85", "O -3.81 5.75 7.69", "O -1.21 6.24 7.81", "Al 0.14 13.14 8.88", "O -6.53 7.80 10.48", "P -5.12 7.99 10.99", "O -4.29 8.89 10.05", "O -4.43 6.61 11.18", "C -5.08 8.86 12.59", "C -4.05 9.75 12.94", "F -2.98 9.93 12.13", "C -4.05 10.46 14.13", "F -3.04 11.30 14.42", "C -5.10 10.30 15.03", "F -5.11 10.99 16.19", "C -6.12 9.40 14.74", "F -7.13 9.22 15.62", "C -6.09 8.69 13.55", "F -7.10 7.82 13.33", "H -3.43 6.49 10.94", "O -0.44 -0.04 10.07", "P 0.78 0.71 10.61", "O 0.84 2.16 10.06", "O 2.07 -0.06 10.31", "C 0.62 0.85 12.40", "C -0.49 0.39 13.13", "F -1.51 -0.28 12.55", "C -0.60 0.60 14.50", "F -1.69 0.16 15.17", "C 0.41 1.25 15.19", "F 0.31 1.45 16.52", "C 1.54 1.70 14.50", "F 2.55 2.31 15.17", "C 1.62 1.49 13.13", "F 2.74 1.92 12.50", "H -0.77 -1.56 8.51", "H -1.75 6.15 8.66", "H -1.48 11.56 7.61"]}, "run_times": ["rev-vdW-DF2 relaxation of a molecule in VASP, with the learned potential PET-MAD-S choosing the steps, 3 runs (17 atoms): 539 to 805 s each on 32 vCPUs (AMD EPYC).", "single points of a molecule in VASP, in rev-vdW-DF2, optB88-vdW, BEEF-vdW (17 atoms): 425 s on 32 vCPUs (AMD EPYC).", "single points of a molecule in VASP, in r²SCAN+rVV10 (17 atoms): 292 s on 32 vCPUs (AMD EPYC).", "search over packings with the learned potential PET-MAD-S and D3, 54 runs (86 to 134 atoms): 655 to 1,876 s each on 32 vCPUs (AMD EPYC, Intel Xeon).", "rev-vdW-DF2 relaxation in VASP, with the learned potential PET-MAD-S choosing the steps, 12 runs (57 to 134 atoms): 485 to 2,715 s each on 32 vCPUs (AMD EPYC).", "single points in VASP, in rev-vdW-DF2, optB88-vdW, BEEF-vdW, 5 runs (57 to 134 atoms): 501 to 1,144 s each on 32 vCPUs (AMD EPYC).", "single points in VASP, in r²SCAN+rVV10, 6 runs (40 to 134 atoms): 595 to 1,690 s each on 32 vCPUs (AMD EPYC, Intel Xeon).", "single points in VASP, in rev-vdW-DF2, with spin, 3 runs (57 to 134 atoms): 441 to 882 s each on 32 vCPUs (AMD EPYC, Intel Xeon).", "search over packings with the learned potential PET-MAD-S and D3, 27 runs (53 to 57 atoms): 183 to 437 s each on 16 vCPUs (AMD EPYC, Intel Xeon).", "rev-vdW-DF2 relaxation in VASP, with the learned potential PET-MAD-S choosing the steps, 2 runs (40 atoms): 497 to 1,608 s each on 16 vCPUs (AMD EPYC, Intel Xeon).", "single points in VASP, in rev-vdW-DF2, optB88-vdW, BEEF-vdW (40 atoms): 741 s on 16 vCPUs (AMD EPYC)."]}